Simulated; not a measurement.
{"formula": "La2Pt9Ga", "space_group": "Cmmm", "property": "Bader charges", "method": {"name": "r²SCAN, with Bader's analysis of the density", "program": "our DFT code", "known_error": "In our tests on over 100 crystals, our DFT code's and VASP's mean charges of an element differed by 0.01 e in the median, and by about 0.3 e at most, in perchlorates, where our DFT code's match a calculation with all the electrons."}, "notes": ["Sites are numbered by element in the order of the structure's list, and are given only where an element's atoms differ by 0.05 e or more.", "A Bader charge is not an oxidation state: in a salt it's usually smaller, and in an alloy it also counts how the atoms share the space.", "Our own script averages the atoms' charges, and gives any maximum of the density on a bond between two like atoms of a non-metal or metalloid to those atoms.", "Electrons between the atoms, as in an electride, count as an atom's unless the density has a maximum there.", "The values leave out spin–orbit coupling."], "structure": {"cell": {"a": 5.508, "b": 9.167, "c": 8.827}, "sites": [["La", "4k", 0, 0, 0.2368], ["Pt", "2b", 0.5, 0, 0], ["Pt", "4e", 0.25, 0.25, 0], ["Pt", "4f", 0.25, 0.25, 0.5], ["Pt", "8n", 0, 0.3361, 0.2542], ["Ga", "2c", 0.5, 0, 0.5]], "relaxed_in": "r²SCAN", "starting_structure": "a guess, made by putting other elements into another crystal's structure, and relaxing or resizing it with learned potentials"}, "values": {"mean_charges_e": {"La": 1.77, "Pt": -0.48, "Ga": 0.75}, "charges_of_unlike_sites_e": {"Pt1": -0.36, "Pt2": -0.41, "Pt3": -0.53, "Pt4": -0.51}, "mean_basin_volumes_Å3": {"La": 20.0, "Pt": 18.9, "Ga": 12.6}}, "ground_state": {"method": "r²SCAN", "program": "our DFT code", "energy_above_hull_meV_per_atom": 0, "magnetic_order": "none"}, "run_times": {"this_property": ["Our DFT code, r²SCAN single point with Bader charges (12 atoms, 384 k-points): 34 s on 4 vCPUs (AMD EPYC)."]}}